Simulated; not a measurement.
{"formula": "CsGe2Cl5", "space_group": "I4/mcm", "property": "effective masses", "method": {"name": "r²SCAN+rVV10 without spin–orbit coupling or phonons, as the bare bands' conductivity masses, averaged over each edge's carriers at 300 K", "program": "The DFT code and BoltzTraP2 26.3.1", "known_error": "We have no test on bands as narrow as its holes', whose masses depend strongly on the functional, and whose real carriers often hop as small polarons, while in our tests the electrons' masses of 12 semiconductors were 8% off HSE06's."}, "notes": ["A carrier's mass is the harmonic mean over directions.", "The distance to the next band is the least at one k-point, among the states within 0.1 eV of the edge.", "Values are capped at 50 mₑ. A heavier mass is only rough, and the interpolation's noise can make it far too light.", "Coordinates of k are in the reciprocal axes of the conventional cell.", "The remaining notes are on the crystal's structure and ground state.", "The gap of a halide in r²SCAN+rVV10 is typically 25 to 35% too narrow, by our tests."], "caution": "The crystal's structure or ground state is in some doubt; see the notes after the results.", "values": {"electron_mass_mₑ": 0.49, "electron_masses_by_direction_mₑ": {"in the ab plane": 0.33, "along c": "over 50"}, "electron_density_of_states_mass_mₑ": 1.2, "effective_density_of_conduction_states_at_300_K_per_cm3": 3.4e+19, "conduction_bottom_at": "Γ", "distance_to_the_next_conduction_band_eV": 0.47, "hole_mass_mₑ": 4.6, "hole_masses_by_direction_mₑ": {"in the ab plane": 3.4, "along c": 18}, "hole_density_of_states_mass_mₑ": 8.6, "effective_density_of_valence_states_at_300_K_per_cm3": 6.3e+20, "valence_top_at": "near k = (0.24, 0.23, 1)", "distance_to_the_next_valence_band_eV": 0.0}, "structure": {"cell": {"a": 7.999, "c": 14.346}, "sites": [["Cs", "4a", 0, 0, 0.25], ["Ge", "8h", 0.2094, 0.7094, 0], ["Cl", "4c", 0, 0, 0], ["Cl", "16l", 0.1568, 0.6568, 0.3773]], "relaxed_in": "r²SCAN+rVV10", "starting_structure": "a guess, made by putting other elements into another crystal's structure, and relaxing or resizing it with learned potentials"}, "ground_state": {"method": "r²SCAN+rVV10", "program": "dft", "energy_above_hull_meV_per_atom": 15, "magnetic_order": "none"}, "notes_on_the_results": {"notes": ["Electrons, whose edge lies at Γ: 0.33 mₑ in the ab plane and 84 along c, with a harmonic mean of 0.49. Their density-of-states mass, with all bands and valleys, is 1.22 mₑ. At the edge's own wavevector, the next band lies 0.65 eV higher. Among the states within 0.1 eV of the edge, that vertical distance falls to about 0.47 eV.", "The remaining notes are on the crystal's structure and ground state.", "Learned potentials relaxed some other structures of this formula and put them higher, and DFT didn't calculate them, so one may still be lower."]}, "run_times": {"this_property": ["r²SCAN+rVV10 single point with band energies, 6 runs (16 atoms, 3×3×3 k-mesh): from 5 s (bands at 20 k-points) to 33 s (bands at 320 k-points) on 16 vCPUs, summing to 93 s.", "r²SCAN+rVV10 single point with band energies (16 atoms, 3×3×3 k-mesh, bands at 1 k-point): 17 s on 4 vCPUs (Intel Xeon).", "BoltzTraP2, band interpolation and Boltzmann transport (16 atoms, 6 bands, 495 irreducible k-points): 14 s on 4 vCPUs (AMD EPYC).", "Together these used 27 vCPU-minutes."]}}